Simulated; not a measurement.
{"formula": "MnFeNi6", "space_group": "P4/mmm", "property": "Bader charges", "method": {"name": "r²SCAN, with Bader's analysis of the density", "program": "our DFT code", "known_error": "In our tests on over 100 crystals, our DFT code's and VASP's mean charges of an element differed by 0.01 e in the median, and by about 0.3 e at most, in perchlorates, where our DFT code's match a calculation with all the electrons."}, "notes": ["Sites are numbered by element in the order of the structure's list, and are given only where an element's atoms differ by 0.05 e or more.", "A Bader charge is not an oxidation state: in a salt it's usually smaller, and in an alloy it also counts how the atoms share the space.", "Our own script averages the atoms' charges, and gives any maximum of the density on a bond between two like atoms of a non-metal or metalloid to those atoms.", "Electrons between the atoms, as in an electride, count as an atom's unless the density has a maximum there.", "The remaining notes are on the crystal's structure and ground state.", "r²SCAN can give a metal moments that are too large, or that the real one lacks, and can choose the wrong order."], "values": {"mean_charges_e": {"Mn": 0.68, "Fe": 0.52, "Ni": -0.2}, "charges_of_unlike_sites_e": {"Ni1": -0.23, "Ni2": -0.17, "Ni3": -0.2}, "mean_basin_volumes_Å3": {"Mn": 10.1, "Fe": 10.1, "Ni": 11.3}}, "structure": {"cell": {"a": 3.532, "c": 7.055}, "sites": [["Mn", "1a", 0, 0, 0], ["Fe", "1b", 0, 0, 0.5], ["Ni", "1c", 0.5, 0.5, 0], ["Ni", "1d", 0.5, 0.5, 0.5], ["Ni", "4i", 0, 0.5, 0.2549]], "relaxed_in": "r²SCAN", "starting_structure": "a guess, made by putting other elements into another crystal's structure, and relaxing or resizing it with learned potentials"}, "ground_state": {"method": "r²SCAN", "program": "our DFT code", "energy_above_hull_meV_per_atom": 0, "magnetic_order": "ferromagnetic"}, "run_times": {"this_property": ["Our DFT code, r²SCAN single point with Bader charges (8 atoms, 968 k-points, spin-polarised): 92 s on 4 vCPUs (AMD EPYC)."]}}